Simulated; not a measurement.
{"series": "Local modes of Cl_C–H_i in 4H-SiC, by charge", "what_changes": "the charge", "about": "These values are gathered from the members' own records, and the series may have further members that aren't given here. A pair of members is compared in the methods that have both. The methods disagree on it if two put it in opposite orders, each by more than any stated margin, and it's otherwise too close to tell if one is within that margin. Signs are counted likewise. A percentage is null where the mean size is within the margin. Agreement between methods doesn't show that they're right.", "quantities": [{"quantity": "the harmonic wavenumber of the highest local vibrational mode of the defect's light atoms and their neighbours, in cm⁻¹", "methods_and_checks": ["Plane-wave PAW DFT in VASP, by finite displacements, in cells of 64 to 224 sites. Each method relaxes the defect itself, on one fixed lattice. A mode counts as local only outside the host's phonon bands, so a defect with none may still vibrate faster than one whose mode lies in a gap between them. Another method's value is for the mode that is highest in r²SCAN, though it may not be that method's own highest. It's r²SCAN's value times their ratio, which may be from a smaller cell or fewer k-points. A small v is a vacancy. For modes of H, r²SCAN passed a check against 43 measured lines, mostly stretches, in Si, Ge, III–V and II–VI compounds and oxides. Taking the anharmonic fundamental where one is given, it was 3.3% off on average and 12% at worst, and its changes between defects in one host were 15% off, with the right sign in all 61 that were over 3%. Ten of those stretches have only a harmonic value, which was 5% too high on average. With the same anharmonic shifts, HSE06 was about 4% off (mostly too high), PBEsol 6% (mostly too low) and RPBE 3%."], "members": [{"member": "-1", "note": "In r²SCAN it lies 129% above the host's phonon bands. The light atom with the largest share is H (98%), which is nearest to Si at 1.49 Å and Si at 1.86 Å.", "r²SCAN": 2186.0, "HSE06": 2202.0, "PBEsol": 2067.0, "RPBE": 2102.0}, {"member": "0", "note": "In r²SCAN it lies 134% above the host's phonon bands. The light atom with the largest share is H (98%), which is nearest to Si at 1.48 Å.", "r²SCAN": 2236.0, "HSE06": 2254.0, "PBEsol": 2103.0, "RPBE": 2141.0}, {"member": "+1", "note": "In r²SCAN it lies 142% above the host's phonon bands. The light atom with the largest share is H (98%), which is nearest to Si at 1.47 Å.", "r²SCAN": 2310.0, "HSE06": 2317.0, "PBEsol": 2186.0, "RPBE": 2224.0}, {"member": "+2", "note": "In r²SCAN it lies 142% above the host's phonon bands. The light atom with the largest share is H (98%), which is nearest to Si at 1.47 Å. Its form may be metastable in r²SCAN.", "r²SCAN": 2313.0, "HSE06": 2320.0, "PBEsol": 2182.0, "RPBE": 2223.0}], "agreement": {"margin": 10.0, "all methods": {"on_each_member's_sign": {"agree": 4, "disagree": 0}, "on_each_pair's_order": {"agree": 5, "disagree": 0, "too_close_to_tell": 1}}, "HSE06 against r²SCAN": {"on_each_member's_sign": {"agree": 4, "disagree": 0}, "on_each_pair's_order": {"agree": 5, "disagree": 0, "too_close_to_tell": 1}, "mean_difference": 12.0, "mean_absolute_difference_as_percent_of_the_mean_size": 0.5, "mean_absolute_difference_in_changes_between_members_as_percent_of_their_mean_size": 9.2}, "PBEsol against r²SCAN": {"on_each_member's_sign": {"agree": 4, "disagree": 0}, "on_each_pair's_order": {"agree": 5, "disagree": 0, "too_close_to_tell": 1}, "mean_difference": -127.0, "mean_absolute_difference_as_percent_of_the_mean_size": 5.6, "mean_absolute_difference_in_changes_between_members_as_percent_of_their_mean_size": 10.8}, "RPBE against r²SCAN": {"on_each_member's_sign": {"agree": 4, "disagree": 0}, "on_each_pair's_order": {"agree": 5, "disagree": 0, "too_close_to_tell": 1}, "mean_difference": -88.8, "mean_absolute_difference_as_percent_of_the_mean_size": 3.9, "mean_absolute_difference_in_changes_between_members_as_percent_of_their_mean_size": 8.1}}}]}